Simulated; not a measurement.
{"formula": "La2Tc2Cl", "space_group": "P6_3/mmc", "property": "Bader charges", "method": {"name": "r²SCAN+rVV10, with Bader's analysis of the density", "program": "our DFT code", "known_error": "In our tests on over 100 crystals, our DFT code's and VASP's mean charges of an element differed by 0.01 e in the median, and by about 0.3 e at most, in perchlorates, where our DFT code's match a calculation with all the electrons."}, "notes": ["A Bader charge is not an oxidation state: in a salt it's usually smaller, and in an alloy it also counts how the atoms share the space.", "Our own script averages the atoms' charges, and gives any maximum of the density on a bond between two like atoms of a non-metal or metalloid to those atoms.", "Electrons between the atoms, as in an electride, count as an atom's unless the density has a maximum there."], "structure": {"cell": {"a": 4.11, "c": 17.249}, "sites": [["La", "4e", 0, 0, 0.1221], ["Tc", "4f", "1/3", "2/3", 0.5186], ["Cl", "2c", "1/3", "2/3", 0.25]], "relaxed_in": "r²SCAN+rVV10", "starting_structure": "a guess, made by putting other elements into another crystal's structure, and relaxing or resizing it with learned potentials"}, "values": {"mean_charges_e": {"La": 1.37, "Tc": -0.94, "Cl": -0.87}, "mean_basin_volumes_Å3": {"La": 24.2, "Tc": 23.5, "Cl": 30.7}}, "ground_state": {"method": "r²SCAN+rVV10", "program": "our DFT code", "energy_above_hull_meV_per_atom": 0, "magnetic_order": "none"}, "run_times": {"this_property": ["Our DFT code, r²SCAN+rVV10 single point with Bader charges (10 atoms, 432 k-points): 68 s on 4 vCPUs (Intel Xeon)."]}}